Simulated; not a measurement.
{"series": "Ordered monolayers: R–SH → RS* + ½ H₂; bare NiAl(110); 3.46 molecules per nm²", "what_changes": "the tail", "about": "These values are gathered from the members' own records, and the series may have further members that aren't given here. A pair of members is compared in the methods that have both. The methods disagree on it if two put it in opposite orders, each by more than any stated margin, and it's otherwise too close to tell if one is within that margin. Signs are counted likewise. A percentage is null where the mean size is within the margin. Agreement between methods doesn't show that they're right.", "quantities": [{"quantity": "the energy of the equation, per molecule, in eV", "methods_and_checks": ["Plane-wave PAW DFT in VASP 6.6.1, at 0 K with no vibrations. rev-vdW-DF2 relaxed the structures, and r²SCAN+rVV10, optB88-vdW and BEEF-vdW are single points on those. These calculations missed our marks against measured monolayers, as their changes of work function are off by 69 to 87%, mostly too negative, and their energies are unchecked. A second, harder search of 55 random layers found a packing over 0.1 eV lower for 3 of them, by up to 0.3 eV (16%). It moved their changes of work function, which depend strongly on the packing, by about 0.14 eV (12%) on average, and by up to 1.6 eV."], "members": [{"member": "R = ethyl", "rev-vdW-DF2": -1.27, "r²SCAN+rVV10": -1.41, "optB88-vdW": -1.27, "BEEF-vdW": -0.9}, {"member": "R = butyl", "rev-vdW-DF2": -1.45, "r²SCAN+rVV10": -1.5, "optB88-vdW": -1.55, "BEEF-vdW": -1.12}, {"member": "R = 1H,1H,2H,2H-perfluorohexyl", "rev-vdW-DF2": -1.58, "r²SCAN+rVV10": -1.79, "optB88-vdW": -1.79, "BEEF-vdW": -1.31}, {"member": "R = pentafluorophenyl", "rev-vdW-DF2": -1.36, "r²SCAN+rVV10": -1.57, "optB88-vdW": -1.51, "BEEF-vdW": -1.04}, {"member": "R = phenyl", "rev-vdW-DF2": -1.43, "r²SCAN+rVV10": -1.54, "optB88-vdW": -1.47, "BEEF-vdW": -1.02}, {"member": "R = benzyl", "rev-vdW-DF2": -1.56, "r²SCAN+rVV10": -1.63, "optB88-vdW": -1.68, "BEEF-vdW": -1.22}, {"member": "R = octyl", "rev-vdW-DF2": -1.79, "r²SCAN+rVV10": -1.87, "optB88-vdW": -2.02, "BEEF-vdW": -1.28}, {"member": "R = 1H,1H,2H,2H-perfluorodecyl", "rev-vdW-DF2": -1.76, "r²SCAN+rVV10": -2.1, "optB88-vdW": -2.19, "BEEF-vdW": -1.62}, {"member": "R = 11-aminoundecyl", "rev-vdW-DF2": -2.12, "r²SCAN+rVV10": -2.2, "optB88-vdW": -2.49, "BEEF-vdW": -1.55}, {"member": "R = 11-hydroxyundecyl", "rev-vdW-DF2": -2.05, "r²SCAN+rVV10": -2.15, "optB88-vdW": -2.36, "BEEF-vdW": -1.52}, {"member": "R = undec-10-enyl", "rev-vdW-DF2": -1.97, "r²SCAN+rVV10": -2.05, "optB88-vdW": -2.3, "BEEF-vdW": -1.44}, {"member": "R = undecyl", "rev-vdW-DF2": -2.07, "r²SCAN+rVV10": -2.12, "optB88-vdW": -2.4, "BEEF-vdW": -1.63}, {"member": "R = 12,12,12-trifluorododecyl", "rev-vdW-DF2": -2.18, "r²SCAN+rVV10": -2.26, "optB88-vdW": -2.58, "BEEF-vdW": -1.76}, {"member": "R = biphenyl-4-yl", "rev-vdW-DF2": -1.75, "r²SCAN+rVV10": -1.89, "optB88-vdW": -1.92, "BEEF-vdW": -1.21}, {"member": "R = dodecyl", "rev-vdW-DF2": -2.13, "r²SCAN+rVV10": -2.23, "optB88-vdW": -2.5, "BEEF-vdW": -1.5}, {"member": "R = octadecyl", "rev-vdW-DF2": -2.62, "r²SCAN+rVV10": -2.74, "optB88-vdW": -3.19, "BEEF-vdW": -1.91}], "agreement": {"margin": 0.1, "all methods": {"on_each_member's_sign": {"agree": 16, "disagree": 0}, "on_each_pair's_order": {"agree": 87, "disagree": 3, "too_close_to_tell": 30}}, "r²SCAN+rVV10 against rev-vdW-DF2": {"on_each_member's_sign": {"agree": 16, "disagree": 0}, "on_each_pair's_order": {"agree": 93, "disagree": 0, "too_close_to_tell": 27}, "mean_difference": -0.122, "mean_absolute_difference_as_percent_of_the_mean_size": 6.7, "mean_absolute_difference_in_changes_between_members_as_percent_of_their_mean_size": 18.0}, "optB88-vdW against rev-vdW-DF2": {"on_each_member's_sign": {"agree": 16, "disagree": 0}, "on_each_pair's_order": {"agree": 102, "disagree": 0, "too_close_to_tell": 18}, "mean_difference": -0.258, "mean_absolute_difference_as_percent_of_the_mean_size": 14.2, "mean_absolute_difference_in_changes_between_members_as_percent_of_their_mean_size": 42.8}, "BEEF-vdW against rev-vdW-DF2": {"on_each_member's_sign": {"agree": 16, "disagree": 0}, "on_each_pair's_order": {"agree": 90, "disagree": 2, "too_close_to_tell": 28}, "mean_difference": 0.441, "mean_absolute_difference_as_percent_of_the_mean_size": 24.3, "mean_absolute_difference_in_changes_between_members_as_percent_of_their_mean_size": 39.6}}}, {"quantity": "the change of work function, in eV", "methods_and_checks": ["Plane-wave PAW DFT in VASP 6.6.1, at 0 K with no vibrations. rev-vdW-DF2 relaxed the structures, and r²SCAN+rVV10, optB88-vdW and BEEF-vdW are single points on those. These calculations missed our marks against measured monolayers, as their changes of work function are off by 69 to 87%, mostly too negative, and their energies are unchecked. A second, harder search of 55 random layers found a packing over 0.1 eV lower for 3 of them, by up to 0.3 eV (16%). It moved their changes of work function, which depend strongly on the packing, by about 0.14 eV (12%) on average, and by up to 1.6 eV."], "members": [{"member": "R = ethyl", "rev-vdW-DF2": -1.56, "r²SCAN+rVV10": -1.7, "optB88-vdW": -1.53, "BEEF-vdW": -1.45}, {"member": "R = butyl", "rev-vdW-DF2": -1.04, "r²SCAN+rVV10": -1.14, "optB88-vdW": -1.0, "BEEF-vdW": -0.95}, {"member": "R = 1H,1H,2H,2H-perfluorohexyl", "rev-vdW-DF2": 0.08, "r²SCAN+rVV10": -0.04, "optB88-vdW": 0.1, "BEEF-vdW": 0.18}, {"member": "R = pentafluorophenyl", "rev-vdW-DF2": 0.26, "r²SCAN+rVV10": 0.11, "optB88-vdW": 0.33, "BEEF-vdW": 0.38}, {"member": "R = phenyl", "rev-vdW-DF2": -1.15, "r²SCAN+rVV10": -1.28, "optB88-vdW": -1.11, "BEEF-vdW": -1.06}, {"member": "R = benzyl", "rev-vdW-DF2": -1.01, "r²SCAN+rVV10": -1.11, "optB88-vdW": -0.98, "BEEF-vdW": -0.92}, {"member": "R = octyl", "rev-vdW-DF2": -1.07, "r²SCAN+rVV10": -1.17, "optB88-vdW": -1.06, "BEEF-vdW": -0.99}, {"member": "R = 1H,1H,2H,2H-perfluorodecyl", "rev-vdW-DF2": 0.05, "r²SCAN+rVV10": -0.07, "optB88-vdW": 0.1, "BEEF-vdW": 0.16}, {"member": "R = 11-aminoundecyl", "rev-vdW-DF2": -1.81, "r²SCAN+rVV10": -1.91, "optB88-vdW": -1.79, "BEEF-vdW": -1.71}, {"member": "R = 11-hydroxyundecyl", "rev-vdW-DF2": -1.48, "r²SCAN+rVV10": -1.62, "optB88-vdW": -1.45, "BEEF-vdW": -1.39}, {"member": "R = undec-10-enyl", "rev-vdW-DF2": -0.76, "r²SCAN+rVV10": -0.84, "optB88-vdW": -0.73, "BEEF-vdW": -0.69}, {"member": "R = undecyl", "rev-vdW-DF2": -1.06, "r²SCAN+rVV10": -1.16, "optB88-vdW": -1.03, "BEEF-vdW": -0.98}, {"member": "R = 12,12,12-trifluorododecyl", "rev-vdW-DF2": 0.34, "r²SCAN+rVV10": 0.25, "optB88-vdW": 0.38, "BEEF-vdW": 0.44}, {"member": "R = biphenyl-4-yl", "rev-vdW-DF2": -1.2, "r²SCAN+rVV10": -1.33, "optB88-vdW": -1.15, "BEEF-vdW": -1.1}, {"member": "R = dodecyl", "rev-vdW-DF2": -1.07, "r²SCAN+rVV10": -1.17, "optB88-vdW": -1.02, "BEEF-vdW": -0.99}, {"member": "R = octadecyl", "rev-vdW-DF2": -1.3, "r²SCAN+rVV10": -1.41, "optB88-vdW": -1.26, "BEEF-vdW": -1.22}], "agreement": {"margin": 0.3, "all methods": {"on_each_member's_sign": {"agree": 12, "disagree": 0, "too_close_to_tell": 4}, "on_each_pair's_order": {"agree": 75, "disagree": 0, "too_close_to_tell": 45}}, "r²SCAN+rVV10 against rev-vdW-DF2": {"on_each_member's_sign": {"agree": 12, "disagree": 0, "too_close_to_tell": 4}, "on_each_pair's_order": {"agree": 77, "disagree": 0, "too_close_to_tell": 43}, "mean_difference": -0.113, "mean_absolute_difference_as_percent_of_the_mean_size": 11.9, "mean_absolute_difference_in_changes_between_members_as_percent_of_their_mean_size": 3.1}, "optB88-vdW against rev-vdW-DF2": {"on_each_member's_sign": {"agree": 13, "disagree": 0, "too_close_to_tell": 3}, "on_each_pair's_order": {"agree": 77, "disagree": 0, "too_close_to_tell": 43}, "mean_difference": 0.0363, "mean_absolute_difference_as_percent_of_the_mean_size": 3.8, "mean_absolute_difference_in_changes_between_members_as_percent_of_their_mean_size": 2.2}, "BEEF-vdW against rev-vdW-DF2": {"on_each_member's_sign": {"agree": 13, "disagree": 0, "too_close_to_tell": 3}, "on_each_pair's_order": {"agree": 76, "disagree": 0, "too_close_to_tell": 44}, "mean_difference": 0.0931, "mean_absolute_difference_as_percent_of_the_mean_size": 9.8, "mean_absolute_difference_in_changes_between_members_as_percent_of_their_mean_size": 2.1}}}]}